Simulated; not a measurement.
{"material": "I4/mcm SrS₂(100) on Ia-3 La₂O₃(110)", "family": "junctions of semiconductors and insulators", "design": {"substrate": "La2O3 Ia-3", "film": "SrS2", "fit": 1}, "method": "One abrupt interface between two stoichiometric slabs in vacuum, at 0 K, with the film strained to the substrate. Indices are on the axes of each space group's standard setting. Each crystal was relaxed beforehand in r²SCAN+rVV10 in VASP. The learned potential PET-MAD ranked its faces and endings, and with D3 chose the arrangement, and but for magnetic metals and some other magnets set the film's thinning and inner displacements and each slab's far face, which DFT holds as they are. r²SCAN+rVV10 in our DFT code (PAW, 480 eV, dipole correction) relaxed up to 6 Å on each side of the interface, and the same atoms of each slab alone, for up to three pairs of endings. The values are those of the pair with the highest work of separation less the cost of its two cuts, which is the potential's less what the bare slabs gain in DFT. Band edges are those of the unstrained bulk crystals in HSE06, plus any spin–orbit shift from r²SCAN in VASP, lined up by the atoms' potentials in each slab's middle, and followed to the interface along any field there.", "check_against_measurements": {"summary": "The valence offsets were compared with published measurements on 103 pairs, whatever face was measured, and the conduction offsets on 40, many of them derived from measured gaps. They were 0.91 and 0.93 eV off (root mean square). Half of the valence offsets were within 0.38 eV, but 19 missed by over 1 eV, and the worst by 3.9 eV. Sorted afterwards, those with a face that is said to be made neutral by a partly filled plane, or with a warning of a field, did no better than predicting no change, and those with a gap of over 6 eV were about 1.2 eV off. The work and the dipole are unchecked. About a fifth of the library was added after this comparison: most of its magnets, ordered alloys and semimetals, every crystal of over 24 atoms, and those with Pr, Nd or a noble gas.", "properties": {"valence offset": {"bar": "missed, with a mean error in a change of 0.92 eV, against a bar of 0.35 and 1.76 for predicting no change", "least_change_taken_as_resolved": "0.95 eV"}, "conduction offset": {"bar": "missed, with a mean error in a change of 0.70 eV, against a bar of 0.35 and 1.42 for predicting no change", "least_change_taken_as_resolved": "0.95 eV"}}}, "known_limit": "Our DFT code often warns that a k-mesh, which is shifted off Γ, lacks the crystal's symmetry. For 107 bulk crystals with that warning, the HSE06 gaps were within 0.1 eV of VASP's. Its effect on the slabs is untested.", "warnings": ["Only those faces of La₂O₃ that have small cells were tried, so it may have one of lower energy.", "Nothing tests how far the two crystals would react in time, or whether this interface could be grown. Other faces, endings or oxygen contents can give very different values."], "substrate": {"formula": "La2O3", "space_group": "Ia-3", "lattice_lengths_A": [11.335, 11.335, 11.335], "face": "(110)", "cells_in_the_ending": 1, "outer_planes_before_relaxing": "La₃O₄, LaO₂ at 0.4 Å, LaO₃ at 2.0 Å, La₃O₃ at 2.4 Å", "on_the_relaxed_bare_face": "each element's outermost atom lies at a depth of 0.0 Å for La and 0.0 Å for O", "hse06_gap_eV": 4.91, "r2scan_rvv10_gap_without_spin_orbit_coupling_eV": 3.78, "spin_orbit_coupling_included": true, "bare_ionisation_energy_eV": 5.04, "bare_electron_affinity_eV": 0.13}, "film": {"formula": "SrS2", "space_group": "I4/mcm", "lattice_lengths_A": [6.103, 6.103, 7.635], "face": "(100)", "cells_in_the_ending": 1, "outer_planes_before_relaxing": "S₂, Sr₂ at 0.7 Å, S₂ at 1.5 Å", "on_the_relaxed_bare_face": "each element's outermost atom lies at a depth of 0.0 Å for S and 0.9 Å for Sr", "note": "The lattice lengths are the unstrained crystal's, and the bare levels the strained film's.", "hse06_gap_eV": 2.38, "r2scan_rvv10_gap_without_spin_orbit_coupling_eV": 1.68, "spin_orbit_coupling_included": true, "bare_ionisation_energy_eV": 4.86, "bare_electron_affinity_eV": 2.49}, "fit": "4 cells of SrS₂(100) on 2 of La₂O₃(110), with [01-1] along [1-1-1], in 181.7 Å² and 344 atoms; the film is strained by +2.0% and −4.5% in the plane and +0.5% along its normal", "values": {"valence_offset_eV": 2.1, "conduction_offset_eV": -0.43, "work_of_separation_J_per_m2": 0.74, "shortest_distance_across_A": 2.48, "interface_dipole_eV": 1.93, "alignment": "straddling (type I), with the lower conduction edge in SrS₂ and the higher valence edge in SrS₂"}, "standard_errors": {"work_of_separation_J_per_m2": 0.02, "valence_offset_eV": 0.16, "conduction_offset_eV": 0.16, "interface_dipole_eV": 0.23, "shortest_distance_across_A": 0.04}, "definitions": {"valence_offset_eV": "The film's valence edge less the substrate's.", "conduction_offset_eV": "The film's conduction edge less the substrate's.", "work_of_separation_J_per_m2": "The energy to part the interface into two relaxed slabs, with the film still strained.", "shortest_distance_across_A": "The shortest distance between an atom of the substrate and one of the film.", "interface_dipole_eV": "How far joining raises the film's levels against the substrate's, from where a common vacuum level puts them.", "standard_errors": "Rough allowances for tied endings, a field in a slab, charge in r²SCAN's bands or a semimetal's gap on the k-mesh. They aren't statistical, and leave out the method's own error."}, "search": ["the learned potential PET-MAD, with D3's dispersion, relaxed 32 placings of 2 pairs of endings, and has a work of separation of 0.82 J/m² for this one", "La₂O₃ ends, before relaxing and in one cell of its face, in La₃O₄, LaO₂ at 0.4 Å, LaO₃ at 2.0 Å, La₃O₃ at 2.4 Å", "SrS₂ ends, before relaxing and in one cell of its face, in S₂, Sr₂ at 0.7 Å, S₂ at 1.5 Å"], "other_endings": ["in the same DFT with La₂O₃ ending in LaO₃, La₃O₃ at 0.4 Å, La₃O₄ at 2.2 Å, LaO₂ at 2.5 Å, which ranks 0.03 J/m² behind: valence offset +1.78 eV, conduction offset −0.76 eV, dipole +1.47 eV and work of separation 0.71 J/m², with a bare ionisation energy of 5.17 eV for La₂O₃ and Sr–O nearest across (its joined cell's furthest atom, of O, moved 0.77 Å)", "another pair of endings ties with the first, in this ranking or in the potential's alone, so its values could have come first"], "bonding": "shortest distance across 2.48 Å (Sr–O, the film's atom first); contacts within 1.17 times their covalent radii and 0.7 Å of both atoms' shortest: Sr–O 5.5 per nm² at 2.48–2.85 Å, S–La 9.4 per nm² at 2.84–3.59 Å", "structure": {"cell_A": [[9.816, 0.0, 0.0], [3.272, 18.51, 0.0], [0.0, 0.0, 50.4]], "symbols": "O La O O La La O O La O La O O O La La O O O La O La O O La La O O La O La O O O La La O O O La O La O O La La O O La O La O O O La La O O O La O La O O La La O O La O La O O O La La O O O La O La O O La La O O La O La O O O La La O O O La O La O O La La O O La O La O O O La La O O O La O La O O La La O O La O La O O O La La O O O La O La O O La La O O La O La O O O La La O O O La O La O O La La O O La O La O O O La La O O O La O La O O La La O O La O La O O O La La O O O La S S Sr Sr S S S S Sr Sr S S S S Sr Sr S S S S Sr Sr S S S S Sr Sr S S S S Sr Sr S S S S Sr Sr S S S S Sr Sr S S S S Sr Sr S S S S Sr Sr S S S S Sr Sr S S S S Sr Sr S S S S Sr Sr S S S S Sr Sr S S S S Sr Sr S S S S Sr Sr S S S S Sr Sr S S S S Sr Sr S S S S Sr Sr S S S S Sr Sr S S S S Sr Sr S S S S Sr Sr S S S S Sr Sr S S S S Sr Sr S S", "substrate_atoms": 200, "positions_from_the_learned_potential_A": [[0.89, 4.56, 6.78], [4.71, 0.27, 6.84], [4.1, 2.51, 6.85], [7.11, 6.4, 6.98], [1.66, 2.4, 7.07], [4.95, 6.99, 7.05], [2.65, 7.5, 7.06], [9.16, 2.12, 7.32], [8.45, 4.48, 7.23], [2.57, 0.05, 7.4], [1.82, 5.77, 8.56], [5.63, 8.33, 8.73], [5.63, 0.94, 8.81], [4.32, 5.66, 8.77], [4.75, 3.27, 8.95], [8.02, 7.83, 8.85], [7.13, 3.61, 9.04], [2.26, 3.37, 9.09], [9.27, 5.78, 9.04], [8.03, 1.32, 9.16], [9.03, 9.17, 10.64], [4.72, 7.08, 10.74], [2.24, 6.9, 10.71], [9.28, 2.46, 10.87], [8.2, 4.64, 10.95], [4.9, 0.01, 10.95], [7.09, 6.81, 11.0], [4.31, 2.36, 11.16], [1.83, 2.19, 11.16], [7.34, 0.05, 11.24], [8.37, 7.97, 12.7], [7.1, 3.46, 12.77], [4.31, 5.95, 12.78], [9.27, 5.64, 12.86], [1.82, 6.05, 12.92], [8.37, 1.42, 12.92], [2.23, 3.67, 12.99], [10.71, 8.36, 13.07], [0.9, 0.9, 13.08], [4.72, 3.6, 13.15], [4.17, 9.25, 14.63], [7.99, 4.76, 14.7], [7.33, 7.17, 14.72], [4.06, 2.02, 14.84], [4.91, 6.94, 14.93], [1.64, 2.31, 14.93], [9.03, 2.61, 15.02], [2.49, 6.72, 15.14], [1.82, 9.12, 15.16], [5.65, 4.64, 15.23], [8.37, 1.02, 16.7], [2.38, 3.73, 16.77], [8.92, 5.52, 16.79], [1.04, 0.95, 16.86], [7.99, 7.83, 16.93], [4.72, 3.21, 16.93], [10.37, 8.24, 17.0], [5.5, 7.94, 17.08], [5.99, 1.17, 17.09], [1.45, 5.92, 17.16], [5.76, 4.56, 18.64], [1.45, 2.45, 18.71], [8.77, 2.27, 18.73], [2.72, 7.07, 18.85], [4.91, 0.0, 18.94], [8.18, 4.63, 18.94], [3.82, 2.18, 19.03], [7.59, 6.98, 19.15], [5.09, 6.81, 19.16], [10.6, 4.7, 19.24], [5.14, 3.33, 20.73], [10.32, 8.05, 20.68], [1.05, 1.4, 20.81], [6.02, 1.0, 20.91], [8.41, 1.41, 21.02], [1.85, 6.02, 20.86], [5.51, 8.37, 21.0], [7.45, 3.77, 21.11], [4.28, 5.6, 21.2], [7.96, 8.24, 21.17], [0.84, 4.72, 22.56], [4.77, 0.12, 22.82], [4.17, 2.57, 22.73], [7.27, 6.73, 23.04], [1.66, 2.42, 23.02], [4.88, 7.15, 22.97], [2.51, 7.3, 22.81], [9.06, 2.26, 23.17], [8.31, 4.45, 23.37], [2.43, 0.14, 23.17], [1.8, 5.79, 24.44], [6.2, 8.94, 25.39], [5.54, 0.8, 25.0], [4.19, 6.0, 24.89], [4.79, 3.61, 24.77], [8.24, 7.75, 24.94], [7.18, 3.27, 25.14], [2.48, 3.7, 24.77], [9.38, 5.62, 25.16], [7.89, 1.0, 24.93], [7.43, 13.82, 6.78], [11.26, 9.53, 6.84], [10.64, 11.76, 6.85], [3.84, 15.66, 6.98], [8.21, 11.65, 7.07], [11.49, 16.24, 7.05], [9.2, 16.76, 7.06], [5.88, 11.38, 7.32], [5.18, 13.73, 7.23], [9.11, 9.3, 7.4], [8.36, 15.03, 8.56], [12.17, 17.59, 8.73], [2.36, 10.19, 8.81], [10.87, 14.92, 8.77], [11.3, 12.53, 8.95], [4.75, 17.08, 8.85], [3.86, 12.87, 9.04], [8.81, 12.62, 9.09], [5.99, 15.03, 9.04], [4.76, 10.57, 9.16], [5.76, 18.42, 10.64], [11.27, 16.34, 10.74], [8.78, 16.16, 10.71], [6.01, 11.71, 10.87], [4.93, 13.89, 10.95], [11.44, 9.26, 10.95], [3.82, 16.07, 11.0], [10.86, 11.61, 11.16], [8.37, 11.44, 11.16], [4.07, 9.31, 11.24], [5.09, 17.22, 12.7], [3.82, 12.71, 12.77], [10.86, 15.2, 12.78], [5.99, 14.9, 12.86], [8.37, 15.3, 12.92], [5.09, 10.68, 12.92], [8.77, 12.93, 12.99], [7.44, 17.62, 13.07], [7.44, 10.16, 13.08], [11.27, 12.86, 13.15], [10.71, 18.5, 14.63], [4.72, 14.01, 14.7], [4.06, 16.42, 14.72], [10.6, 11.27, 14.84], [11.45, 16.2, 14.93], [8.18, 11.57, 14.93], [5.76, 11.86, 15.02], [9.03, 15.97, 15.14], [8.37, 18.38, 15.16], [12.19, 13.89, 15.23], [5.09, 10.28, 16.7], [8.92, 12.98, 16.77], [5.65, 14.77, 16.79], [7.59, 10.21, 16.86], [4.72, 17.09, 16.93], [11.27, 12.46, 16.93], [7.1, 17.5, 17.0], [12.05, 17.19, 17.08], [2.72, 10.42, 17.09], [7.99, 15.17, 17.16], [2.49, 13.81, 18.64], [7.99, 11.7, 18.71], [5.5, 11.53, 18.73], [9.26, 16.33, 18.85], [11.45, 9.25, 18.94], [4.91, 13.88, 18.94], [10.37, 11.44, 19.03], [4.31, 16.24, 19.15], [11.64, 16.06, 19.16], [7.33, 13.95, 19.24], [11.67, 12.62, 20.63], [7.11, 17.34, 20.8], [7.56, 10.58, 20.85], [2.75, 10.3, 20.69], [5.05, 10.8, 21.09], [8.35, 15.29, 20.98], [12.08, 17.57, 20.8], [4.2, 13.1, 21.16], [10.66, 14.77, 21.01], [4.72, 17.56, 21.09], [7.58, 13.89, 22.86], [11.27, 9.37, 22.53], [10.46, 11.73, 22.42], [4.14, 16.03, 22.8], [8.15, 11.49, 23.06], [11.47, 16.11, 22.84], [9.09, 16.44, 23.07], [5.82, 11.55, 23.23], [5.19, 14.03, 23.44], [8.96, 9.18, 23.24], [8.63, 14.73, 24.78], [12.24, 18.1, 23.62], [3.12, 10.39, 23.68], [10.95, 14.56, 24.57], [11.46, 12.33, 24.41], [4.5, 17.52, 24.7], [3.77, 13.14, 24.97], [9.22, 12.3, 25.13], [5.83, 15.79, 25.21], [4.74, 10.81, 25.12], [4.53, 8.96, 43.62], [4.51, 14.62, 43.61], [7.38, 14.1, 42.72], [4.52, 11.79, 42.72], [7.21, 17.08, 42.17], [7.55, 11.13, 42.18], [5.49, 13.47, 40.48], [3.55, 10.11, 40.47], [6.56, 9.48, 39.77], [9.42, 11.79, 39.79], [6.47, 12.38, 38.98], [8.29, 15.84, 38.98], [4.62, 8.87, 37.42], [4.42, 14.71, 37.42], [7.38, 14.11, 36.67], [4.51, 11.79, 36.7], [7.27, 17.03, 35.95], [7.48, 11.18, 35.95], [5.43, 13.5, 34.36], [3.6, 10.08, 34.35], [6.56, 9.48, 33.6], [9.42, 11.79, 33.63], [6.46, 12.4, 32.88], [8.29, 15.81, 32.89], [4.58, 8.9, 31.36], [4.41, 14.73, 31.23], [7.44, 14.12, 30.56], [4.5, 11.8, 30.61], [7.25, 17.12, 29.81], [7.52, 11.21, 29.86], [5.48, 13.29, 28.2], [3.68, 9.97, 28.19], [6.65, 9.38, 27.75], [9.39, 11.76, 27.55], [6.71, 12.5, 26.67], [8.4, 15.92, 27.31], [10.26, 13.58, 43.62], [6.97, 0.74, 43.61], [9.84, 0.22, 42.72], [10.24, 16.41, 42.72], [9.66, 3.2, 42.17], [3.46, 15.75, 42.18], [11.21, 18.1, 40.48], [9.28, 14.73, 40.47], [12.29, 14.1, 39.77], [5.33, 16.42, 39.79], [12.2, 17.0, 38.98], [0.92, 1.95, 38.98], [10.34, 13.5, 37.42], [6.87, 0.83, 37.42], [9.83, 0.22, 36.67], [10.24, 16.42, 36.7], [9.73, 3.14, 35.95], [3.39, 15.81, 35.95], [11.16, 18.13, 34.36], [9.33, 14.71, 34.35], [12.28, 14.11, 33.6], [5.33, 16.42, 33.63], [12.18, 17.03, 32.88], [0.93, 1.93, 32.89], [10.4, 13.49, 31.35], [6.9, 0.79, 31.36], [9.83, 0.2, 30.48], [10.25, 16.43, 30.55], [9.73, 3.1, 29.76], [3.38, 15.78, 29.71], [11.13, 18.29, 28.07], [9.64, 14.57, 28.29], [2.66, 14.14, 27.18], [5.53, 16.1, 27.66], [11.99, 17.03, 26.64], [0.63, 1.8, 26.42], [6.17, 18.21, 43.62], [2.88, 5.36, 43.61], [5.75, 4.85, 42.72], [2.88, 2.53, 42.72], [5.57, 7.83, 42.17], [5.92, 1.87, 42.18], [3.85, 4.22, 40.48], [1.92, 0.85, 40.47], [4.92, 0.22, 39.77], [7.79, 2.53, 39.79], [4.84, 3.12, 38.98], [6.65, 6.58, 38.98], [6.25, 18.13, 37.42], [2.78, 5.46, 37.42], [5.74, 4.85, 36.67], [2.87, 2.54, 36.7], [5.64, 7.77, 35.95], [5.84, 1.93, 35.95], [3.8, 4.24, 34.36], [1.97, 0.83, 34.35], [4.92, 0.22, 33.6], [7.78, 2.54, 33.63], [4.82, 3.14, 32.88], [6.66, 6.56, 32.89], [6.21, 18.17, 31.32], [2.68, 5.5, 31.33], [5.62, 4.85, 30.59], [2.85, 2.53, 30.52], [5.53, 7.76, 29.86], [5.86, 1.85, 29.85], [3.38, 4.52, 28.34], [1.73, 0.61, 27.77], [4.88, 0.26, 27.34], [7.58, 2.83, 27.66], [4.63, 3.08, 27.52], [6.64, 6.41, 27.01], [8.62, 4.33, 43.62], [8.6, 9.99, 43.61], [11.47, 9.48, 42.72], [8.61, 7.16, 42.72], [11.3, 12.45, 42.17], [1.83, 6.5, 42.18], [9.58, 8.84, 40.48], [7.64, 5.48, 40.47], [10.65, 4.85, 39.77], [3.7, 7.16, 39.79], [10.56, 7.75, 38.98], [2.56, 11.21, 38.98], [8.71, 4.24, 37.42], [8.51, 10.08, 37.42], [11.47, 9.48, 36.67], [8.6, 7.16, 36.7], [11.36, 12.4, 35.95], [1.75, 6.56, 35.95], [9.52, 8.87, 34.36], [7.69, 5.46, 34.35], [10.65, 4.85, 33.6], [3.69, 7.16, 33.63], [10.55, 7.77, 32.88], [2.57, 11.18, 32.89], [8.74, 4.18, 31.27], [8.56, 10.05, 31.28], [1.68, 9.48, 30.52], [8.63, 7.14, 30.71], [11.36, 12.46, 29.77], [1.74, 6.58, 29.78], [9.64, 8.74, 27.88], [7.7, 5.49, 28.53], [10.37, 4.93, 27.44], [3.9, 7.11, 27.22], [10.96, 8.08, 26.37], [2.42, 11.17, 27.05]], "relaxed_positions_A": [[0.89, 4.56, 6.78], [4.71, 0.27, 6.84], [4.1, 2.51, 6.85], [7.11, 6.4, 6.98], [1.66, 2.4, 7.07], [4.95, 6.99, 7.05], [2.65, 7.5, 7.06], [9.16, 2.12, 7.32], [8.45, 4.48, 7.23], [2.57, 0.05, 7.4], [1.82, 5.77, 8.56], [5.63, 8.33, 8.73], [5.63, 0.94, 8.81], [4.32, 5.66, 8.77], [4.75, 3.27, 8.95], [8.02, 7.83, 8.85], [7.13, 3.61, 9.04], [2.26, 3.37, 9.09], [9.27, 5.78, 9.04], [8.03, 1.32, 9.16], [9.03, 9.17, 10.64], [4.72, 7.08, 10.74], [2.24, 6.9, 10.71], [9.28, 2.46, 10.87], [8.2, 4.64, 10.95], [4.9, 0.01, 10.95], [7.09, 6.81, 11.0], [4.31, 2.36, 11.16], [1.83, 2.19, 11.16], [7.34, 0.05, 11.24], [8.37, 7.97, 12.7], [7.1, 3.46, 12.77], [4.31, 5.95, 12.78], [9.27, 5.64, 12.86], [1.82, 6.05, 12.92], [8.37, 1.42, 12.92], [2.23, 3.67, 12.99], [10.71, 8.36, 13.07], [0.9, 0.9, 13.08], [4.72, 3.6, 13.15], [4.17, 9.25, 14.63], [7.99, 4.76, 14.7], [7.33, 7.17, 14.72], [4.06, 2.02, 14.84], [4.91, 6.94, 14.93], [1.64, 2.31, 14.93], [9.03, 2.61, 15.02], [2.49, 6.72, 15.14], [1.82, 9.12, 15.16], [5.65, 4.64, 15.23], [8.37, 1.02, 16.7], [2.38, 3.73, 16.77], [8.92, 5.52, 16.79], [1.04, 0.95, 16.86], [7.99, 7.83, 16.93], [4.72, 3.21, 16.93], [10.37, 8.24, 17.0], [5.5, 7.94, 17.08], [5.99, 1.17, 17.09], [1.45, 5.92, 17.16], [5.76, 4.56, 18.64], [1.45, 2.45, 18.71], [8.77, 2.27, 18.73], [2.72, 7.07, 18.85], [4.91, 0.0, 18.94], [8.18, 4.63, 18.94], [3.82, 2.18, 19.03], [7.59, 6.98, 19.15], [5.09, 6.81, 19.16], [10.6, 4.7, 19.24], [5.13, 3.33, 20.73], [10.32, 8.05, 20.72], [1.04, 1.38, 20.83], [6.0, 1.01, 20.94], [8.39, 1.41, 21.01], [1.83, 6.03, 20.87], [5.52, 8.36, 21.03], [7.43, 3.77, 21.13], [4.25, 5.59, 21.19], [7.96, 8.23, 21.19], [0.83, 4.72, 22.61], [4.74, 0.12, 22.82], [4.14, 2.55, 22.75], [7.28, 6.75, 23.08], [1.63, 2.41, 23.03], [4.87, 7.1, 22.96], [2.5, 7.28, 22.85], [9.02, 2.25, 23.2], [8.31, 4.44, 23.38], [2.42, 0.14, 23.22], [1.8, 5.76, 24.48], [5.98, 8.77, 25.59], [5.47, 0.92, 25.08], [4.22, 5.9, 24.86], [4.74, 3.45, 24.85], [8.19, 7.74, 24.98], [7.17, 3.29, 25.21], [2.43, 3.66, 24.83], [9.35, 5.66, 25.17], [7.87, 1.03, 24.97], [7.43, 13.82, 6.78], [11.26, 9.53, 6.84], [10.64, 11.76, 6.85], [3.84, 15.66, 6.98], [8.21, 11.65, 7.07], [11.49, 16.24, 7.05], [9.2, 16.76, 7.06], [5.88, 11.38, 7.32], [5.18, 13.73, 7.23], [9.11, 9.3, 7.4], [8.36, 15.03, 8.56], [12.17, 17.59, 8.73], [2.36, 10.19, 8.81], [10.87, 14.92, 8.77], [11.3, 12.53, 8.95], [4.75, 17.08, 8.85], [3.86, 12.87, 9.04], [8.81, 12.62, 9.09], [5.99, 15.03, 9.04], [4.76, 10.57, 9.16], [5.76, 18.42, 10.64], [11.27, 16.34, 10.74], [8.78, 16.16, 10.71], [6.01, 11.71, 10.87], [4.93, 13.89, 10.95], [11.44, 9.26, 10.95], [3.82, 16.07, 11.0], [10.86, 11.61, 11.16], [8.37, 11.44, 11.16], [4.07, 9.31, 11.24], [5.09, 17.22, 12.7], [3.82, 12.71, 12.77], [10.86, 15.2, 12.78], [5.99, 14.9, 12.86], [8.37, 15.3, 12.92], [5.09, 10.68, 12.92], [8.77, 12.93, 12.99], [7.44, 17.62, 13.07], [7.44, 10.16, 13.08], [11.27, 12.86, 13.15], [10.71, 18.5, 14.63], [4.72, 14.01, 14.7], [4.06, 16.42, 14.72], [10.6, 11.27, 14.84], [11.45, 16.2, 14.93], [8.18, 11.57, 14.93], [5.76, 11.86, 15.02], [9.03, 15.97, 15.14], [8.37, 18.38, 15.16], [12.19, 13.89, 15.23], [5.09, 10.28, 16.7], [8.92, 12.98, 16.77], [5.65, 14.77, 16.79], [7.59, 10.21, 16.86], [4.72, 17.09, 16.93], [11.27, 12.46, 16.93], [7.1, 17.5, 17.0], [12.05, 17.19, 17.08], [2.72, 10.42, 17.09], [7.99, 15.17, 17.16], [2.49, 13.81, 18.64], [7.99, 11.7, 18.71], [5.5, 11.53, 18.73], [9.26, 16.33, 18.85], [11.45, 9.25, 18.94], [4.91, 13.88, 18.94], [10.37, 11.44, 19.03], [4.31, 16.24, 19.15], [11.64, 16.06, 19.16], [7.33, 13.95, 19.24], [11.67, 12.61, 20.63], [7.11, 17.34, 20.85], [7.57, 10.57, 20.87], [2.75, 10.3, 20.74], [5.07, 10.78, 21.06], [8.35, 15.3, 20.98], [12.07, 17.56, 20.85], [4.21, 13.09, 21.2], [10.66, 14.76, 21.05], [4.7, 17.55, 21.12], [7.56, 13.89, 22.88], [11.27, 9.37, 22.57], [10.48, 11.74, 22.49], [4.13, 16.01, 22.87], [8.16, 11.5, 23.07], [11.46, 16.11, 22.88], [9.08, 16.46, 23.13], [5.81, 11.47, 23.28], [5.18, 13.97, 23.39], [8.94, 9.2, 23.31], [8.59, 14.77, 24.82], [12.24, 18.08, 23.7], [3.01, 10.35, 23.9], [10.94, 14.6, 24.7], [11.42, 12.33, 24.49], [4.5, 17.48, 24.73], [3.77, 13.14, 24.98], [9.18, 12.31, 25.18], [5.87, 15.78, 25.3], [4.72, 10.83, 25.2], [4.56, 9.02, 43.7], [4.54, 14.69, 43.7], [7.41, 14.17, 42.8], [4.54, 11.86, 42.8], [7.24, 17.15, 42.26], [7.58, 11.19, 42.26], [5.51, 13.54, 40.56], [3.58, 10.17, 40.56], [6.59, 9.55, 39.86], [9.45, 11.86, 39.87], [6.5, 12.45, 39.06], [8.31, 15.9, 39.07], [4.64, 8.94, 37.51], [4.45, 14.78, 37.51], [7.4, 14.18, 36.75], [4.54, 11.86, 36.79], [7.3, 17.1, 36.03], [7.5, 11.25, 36.04], [5.46, 13.57, 34.44], [3.63, 10.15, 34.44], [6.58, 9.55, 33.69], [9.45, 11.86, 33.72], [6.48, 12.47, 32.97], [8.32, 15.88, 32.97], [4.62, 8.97, 31.46], [4.43, 14.81, 31.3], [7.47, 14.2, 30.63], [4.51, 11.87, 30.68], [7.26, 17.21, 29.89], [7.54, 11.3, 29.97], [5.47, 13.31, 28.24], [3.68, 10.02, 28.27], [6.68, 9.48, 27.86], [9.41, 11.85, 27.64], [6.75, 12.56, 26.73], [8.43, 15.99, 27.38], [10.28, 13.65, 43.7], [6.99, 0.81, 43.7], [9.86, 0.29, 42.8], [10.27, 16.48, 42.8], [9.69, 3.27, 42.26], [3.49, 15.82, 42.26], [11.24, 18.17, 40.56], [9.31, 14.8, 40.56], [12.31, 14.17, 39.86], [5.36, 16.49, 39.87], [12.23, 17.07, 39.06], [0.95, 2.02, 39.07], [10.37, 13.57, 37.51], [6.9, 0.9, 37.51], [9.86, 0.29, 36.75], [10.26, 16.49, 36.79], [9.75, 3.21, 36.03], [3.41, 15.88, 36.04], [11.19, 18.2, 34.44], [9.35, 14.78, 34.44], [12.31, 14.18, 33.69], [5.36, 16.49, 33.72], [12.21, 17.1, 32.97], [0.96, 2.0, 32.97], [10.42, 13.56, 31.45], [6.93, 0.85, 31.46], [9.86, 0.26, 30.57], [10.29, 16.51, 30.63], [9.77, 3.16, 29.85], [3.4, 15.83, 29.77], [11.1, 18.38, 28.18], [9.69, 14.66, 28.37], [2.68, 14.24, 27.06], [5.57, 16.13, 27.74], [11.99, 17.14, 26.75], [0.58, 1.85, 26.51], [6.19, 18.28, 43.7], [2.9, 5.43, 43.7], [5.77, 4.92, 42.8], [2.91, 2.6, 42.8], [5.6, 7.9, 42.26], [5.94, 1.94, 42.26], [3.88, 4.29, 40.56], [1.94, 0.92, 40.56], [4.95, 0.29, 39.86], [7.81, 2.6, 39.87], [4.86, 3.19, 39.06], [6.68, 6.65, 39.07], [6.28, 18.2, 37.51], [2.81, 5.52, 37.51], [5.77, 4.92, 36.75], [2.9, 2.61, 36.79], [5.66, 7.84, 36.03], [5.87, 2.0, 36.04], [3.82, 4.31, 34.44], [1.99, 0.9, 34.44], [4.95, 0.29, 33.69], [7.81, 2.61, 33.72], [4.85, 3.21, 32.97], [6.69, 6.63, 32.97], [6.24, 18.25, 31.41], [2.7, 5.55, 31.44], [5.63, 4.95, 30.65], [2.89, 2.62, 30.54], [5.55, 7.86, 29.93], [5.89, 1.92, 29.96], [3.4, 4.76, 28.38], [1.74, 0.68, 27.84], [4.86, 0.35, 27.41], [7.6, 2.89, 27.71], [4.64, 3.21, 27.72], [6.82, 6.57, 27.25], [8.65, 4.4, 43.7], [8.63, 10.06, 43.7], [11.5, 9.54, 42.8], [8.63, 7.23, 42.8], [11.33, 12.52, 42.26], [1.85, 6.57, 42.26], [9.6, 8.91, 40.56], [7.67, 5.55, 40.56], [10.68, 4.92, 39.86], [3.72, 7.23, 39.87], [10.59, 7.82, 39.06], [2.59, 11.28, 39.07], [8.73, 4.31, 37.51], [8.54, 10.15, 37.51], [11.49, 9.55, 36.75], [8.63, 7.23, 36.79], [11.39, 12.47, 36.03], [1.78, 6.63, 36.04], [9.55, 8.94, 34.44], [7.72, 5.52, 34.44], [10.68, 4.92, 33.69], [3.72, 7.23, 33.72], [10.57, 7.84, 32.97], [2.6, 11.25, 32.97], [8.8, 4.23, 31.39], [8.58, 10.13, 31.37], [1.72, 9.54, 30.58], [8.66, 7.22, 30.8], [11.36, 12.53, 29.87], [1.74, 6.62, 29.91], [9.69, 8.83, 28.05], [7.79, 5.5, 28.71], [10.4, 5.0, 27.47], [4.11, 7.25, 26.94], [10.93, 8.02, 26.54], [2.4, 11.23, 27.14]], "largest_force_eV_per_A": 0.058}, "run_times": ["structure search with the learned potential PET-MAD and D3 (344 atoms): 750 s on 16 vCPUs (AMD EPYC).", "r²SCAN+rVV10 potentials and edges of a bulk crystal in our DFT code, 2 runs (6 to 40 atoms): 5 to 14 s each on 16 vCPUs (AMD EPYC).", "HSE06 band edges of a bulk crystal in our DFT code (40 atoms): 18 s on 60 vCPUs (AMD EPYC).", "HSE06 band edges of a bulk crystal in our DFT code (6 atoms): 10 s on 16 vCPUs (AMD EPYC).", "r²SCAN+rVV10 relaxation of a slab in our DFT code, 2 runs (344 atoms): 1,797 to 3,381 s each on 60 vCPUs (Intel Xeon).", "r²SCAN+rVV10 single point of a slab in our DFT code, 2 runs (344 atoms): 563 to 690 s each on 60 vCPUs (Intel Xeon).", "r²SCAN+rVV10 relaxation of a slab in our DFT code, 3 runs (144 to 200 atoms): 191 to 739 s each on 16 vCPUs (Intel Xeon).", "r²SCAN+rVV10 single point of a slab in our DFT code, 3 runs (144 to 200 atoms): 114 to 244 s each on 16 vCPUs (Intel Xeon)."]}